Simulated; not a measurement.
{"material": "F-43m TiCoSb(110) on Fm-3m GeTe(110)", "family": "junctions of semiconductors and insulators", "design": {"substrate": "GeTe Fm-3m", "film": "TiCoSb", "fit": 1}, "method": "One abrupt interface between two stoichiometric slabs in vacuum, at 0 K, with the film strained to the substrate. Indices are on the axes of each space group's standard setting. Each crystal was relaxed beforehand in r²SCAN+rVV10 in VASP. The learned potential PET-MAD ranked its faces and endings, and with D3 chose the arrangement, and but for magnetic metals and some other magnets set the film's thinning and inner displacements and each slab's far face, which DFT holds as they are. r²SCAN+rVV10 in our DFT code (PAW, 480 eV, dipole correction) relaxed up to 6 Å on each side of the interface, and the same atoms of each slab alone, for up to three pairs of endings. The values are those of the pair with the highest work of separation less the cost of its two cuts, which is the potential's less what the bare slabs gain in DFT. Band edges are those of the unstrained bulk crystals in HSE06, plus any spin–orbit shift from r²SCAN in VASP, lined up by the atoms' potentials in each slab's middle, and followed to the interface along any field there.", "check_against_measurements": {"summary": "The valence offsets were compared with published measurements on 103 pairs, whatever face was measured, and the conduction offsets on 40, many of them derived from measured gaps. They were 0.91 and 0.93 eV off (root mean square). Half of the valence offsets were within 0.38 eV, but 19 missed by over 1 eV, and the worst by 3.9 eV. Sorted afterwards, those with a face that is said to be made neutral by a partly filled plane, or with a warning of a field, did no better than predicting no change, and those with a gap of over 6 eV were about 1.2 eV off. The work and the dipole are unchecked. About a fifth of the library was added after this comparison: most of its magnets, ordered alloys and semimetals, every crystal of over 24 atoms, and those with Pr, Nd or a noble gas.", "properties": {"valence offset": {"bar": "missed, with a mean error in a change of 0.92 eV, against a bar of 0.35 and 1.76 for predicting no change", "least_change_taken_as_resolved": "0.95 eV"}, "conduction offset": {"bar": "missed, with a mean error in a change of 0.70 eV, against a bar of 0.35 and 1.42 for predicting no change", "least_change_taken_as_resolved": "0.95 eV"}}}, "known_limit": "Our DFT code often warns that a k-mesh, which is shifted off Γ, lacks the crystal's symmetry. For 107 bulk crystals with that warning, the HSE06 gaps were within 0.1 eV of VASP's. Its effect on the slabs is untested.", "warnings": ["Spin–orbit coupling may close or invert GeTe's gap, which these edges don't allow for, so they may be out by a few tenths of an eV.", "Nothing tests how far the two crystals would react in time, or whether this interface could be grown. Other faces, endings or oxygen contents can give very different values."], "caution": "Some of these results are doubtful; see the notes after them.", "substrate": {"formula": "GeTe", "space_group": "Fm-3m", "lattice_lengths_A": [5.945, 5.945, 5.945], "face": "(110)", "cells_in_the_ending": 1, "outer_planes_before_relaxing": "GeTe, GeTe at 2.1 Å", "on_the_relaxed_bare_face": "each element's outermost atom lies at a depth of 0.0 Å for Te and 0.3 Å for Ge", "hse06_gap_eV": 0.28, "r2scan_rvv10_gap_without_spin_orbit_coupling_eV": 0.12, "spin_orbit_coupling_included": true, "bare_ionisation_energy_eV": 4.58, "bare_electron_affinity_eV": 4.3}, "film": {"formula": "TiCoSb", "space_group": "F-43m", "lattice_lengths_A": [5.84, 5.84, 5.84], "face": "(110)", "cells_in_the_ending": 1, "outer_planes_before_relaxing": "TiCoSb, TiCoSb at 2.1 Å", "on_the_relaxed_bare_face": "each element's outermost atom lies at a depth of 0.0 Å for Sb, 0.4 Å for Ti and 0.4 Å for Co", "note": "The lattice lengths are the unstrained crystal's, and the bare levels the strained film's.", "hse06_gap_eV": 1.4, "r2scan_rvv10_gap_without_spin_orbit_coupling_eV": 1.21, "spin_orbit_coupling_included": true, "bare_ionisation_energy_eV": 4.88, "bare_electron_affinity_eV": 3.48}, "fit": "1 cell of TiCoSb(110) on 1 of GeTe(110), with [1-10] along [1-10], in 25.0 Å² and 55 atoms; the film is strained by +1.8% and +1.8% in the plane and −1.2% along its normal", "values": {"valence_offset_eV": -0.82, "conduction_offset_eV": 0.3, "work_of_separation_J_per_m2": 2.03, "shortest_distance_across_A": 2.46, "interface_dipole_eV": -0.52, "alignment": "straddling (type I), with the lower conduction edge in GeTe and the higher valence edge in GeTe"}, "standard_errors": {}, "definitions": {"valence_offset_eV": "The film's valence edge less the substrate's.", "conduction_offset_eV": "The film's conduction edge less the substrate's.", "work_of_separation_J_per_m2": "The energy to part the interface into two relaxed slabs, with the film still strained.", "shortest_distance_across_A": "The shortest distance between an atom of the substrate and one of the film.", "interface_dipole_eV": "How far joining raises the film's levels against the substrate's, from where a common vacuum level puts them."}, "search": ["the learned potential PET-MAD, with D3's dispersion, relaxed 32 placings, and has a work of separation of 2.11 J/m² for this one", "GeTe ends, before relaxing and in one cell of its face, in GeTe, GeTe at 2.1 Å", "TiCoSb ends, before relaxing and in one cell of its face, in TiCoSb, TiCoSb at 2.1 Å"], "other_endings": [], "bonding": "shortest distance across 2.46 Å (Co–Ge, the film's atom first); contacts within 1.17 times their covalent radii and 0.7 Å of both atoms' shortest: Co–Ge 4.0 per nm² at 2.46 Å, Co–Te 4.0 per nm² at 2.59 Å, Ti–Te 8.0 per nm² at 2.88 Å, Sb–Ge 8.0 per nm² at 2.91 Å", "structure": {"cell_A": [[4.204, 0.0, 0.0], [0.0, 5.945, 0.0], [0.0, 0.0, 57.6]], "symbols": "Ge Te Ge Te Ge Te Ge Te Ge Te Ge Te Ge Te Ge Te Ge Te Ge Te Ge Te Ti Co Sb Ti Co Sb Ti Co Sb Ti Co Sb Ti Co Sb Ti Co Sb Ti Co Sb Ti Co Sb Ti Co Sb Ti Co Sb Ti Co Sb", "substrate_atoms": 22, "positions_from_the_learned_potential_A": [[0.0, 0.17, 7.23], [0.0, 2.89, 6.94], [2.11, 3.04, 8.83], [2.1, 5.88, 9.07], [0.0, 0.19, 11.35], [4.2, 2.92, 11.27], [2.1, 2.97, 13.31], [2.1, 0.0, 13.31], [0.0, 0.0, 15.41], [0.0, 2.97, 15.41], [2.1, 2.97, 17.51], [2.1, 0.0, 17.51], [0.0, 0.0, 19.61], [0.0, 2.97, 19.61], [2.1, 2.97, 21.71], [2.1, 0.0, 21.71], [4.2, 0.04, 23.88], [4.2, 2.9, 23.91], [2.1, 3.09, 25.83], [2.1, 5.85, 25.92], [4.2, 0.14, 28.09], [4.2, 3.09, 28.25], [2.1, 3.37, 50.36], [4.2, 4.87, 50.32], [2.1, 0.4, 50.66], [4.2, 0.31, 48.54], [2.1, 1.88, 48.48], [4.2, 3.28, 48.43], [2.1, 3.3, 46.42], [4.2, 4.8, 46.41], [2.1, 0.32, 46.46], [4.2, 0.32, 44.41], [2.1, 1.82, 44.41], [4.2, 3.28, 44.41], [2.1, 3.29, 42.37], [0.0, 4.79, 42.37], [2.1, 0.3, 42.37], [4.2, 0.32, 40.33], [2.1, 1.82, 40.33], [4.2, 3.28, 40.33], [2.1, 3.29, 38.29], [0.0, 4.79, 38.29], [2.1, 0.3, 38.29], [4.2, 0.32, 36.25], [2.1, 1.82, 36.25], [4.2, 3.28, 36.25], [2.1, 3.28, 34.24], [4.2, 4.79, 34.22], [2.1, 0.3, 34.23], [4.2, 0.29, 32.21], [2.1, 1.82, 32.18], [4.2, 3.25, 32.23], [2.1, 3.27, 30.19], [4.2, 4.77, 30.2], [2.1, 0.31, 30.16]], "relaxed_positions_A": [[0.0, 0.17, 7.23], [0.0, 2.89, 6.94], [2.11, 3.04, 8.83], [2.1, 5.88, 9.07], [0.0, 0.19, 11.35], [4.2, 2.92, 11.27], [2.1, 2.97, 13.31], [2.1, 0.0, 13.31], [0.0, 0.0, 15.41], [0.0, 2.97, 15.41], [2.1, 2.97, 17.51], [2.1, 0.0, 17.51], [0.0, 0.0, 19.61], [0.0, 2.97, 19.61], [2.1, 2.97, 21.71], [2.1, 0.0, 21.71], [4.2, 0.08, 23.91], [4.2, 2.97, 23.86], [2.1, 3.18, 25.81], [2.1, 5.95, 25.91], [4.2, 0.11, 28.19], [4.2, 3.11, 28.23], [2.1, 3.31, 50.42], [4.2, 4.81, 50.38], [2.1, 0.34, 50.72], [4.2, 0.25, 48.6], [2.1, 1.82, 48.54], [4.2, 3.22, 48.49], [2.1, 3.24, 46.48], [4.2, 4.74, 46.47], [2.1, 0.26, 46.52], [4.2, 0.26, 44.47], [2.1, 1.76, 44.47], [4.2, 3.22, 44.47], [2.1, 3.23, 42.43], [0.0, 4.73, 42.43], [2.1, 0.24, 42.43], [4.2, 0.26, 40.39], [2.1, 1.76, 40.39], [4.2, 3.22, 40.39], [2.1, 3.23, 38.35], [0.0, 4.73, 38.35], [2.1, 0.24, 38.35], [4.2, 0.26, 36.31], [2.1, 1.76, 36.31], [4.2, 3.22, 36.31], [2.1, 3.23, 34.28], [4.2, 4.73, 34.27], [2.1, 0.25, 34.28], [4.2, 0.22, 32.24], [2.1, 1.77, 32.24], [4.2, 3.2, 32.25], [2.1, 3.2, 30.19], [4.2, 4.72, 30.25], [2.1, 0.27, 30.2]], "largest_force_eV_per_A": 0.038}, "notes_on_the_results": {"warnings": ["The slab of TiCoSb carries a field, by which its levels are put 0.18 eV lower at the interface than in its middle. The values are less sure for that.", "Alone, the slab of TiCoSb has states deep in its gap, as a face that isn't fully reconstructed does. Its bare levels, the dipole and the work may therefore be far from a real surface's, and so may the line-up where the crystals hardly bond."]}, "run_times": ["structure search with the learned potential PET-MAD and D3 (55 atoms): 120 s on 16 vCPUs (AMD EPYC).", "r²SCAN+rVV10 potentials and edges of a bulk crystal in our DFT code, 2 runs (2 to 3 atoms): 3 to 10 s each on 16 vCPUs (AMD EPYC, Intel Xeon).", "HSE06 band edges of a bulk crystal in our DFT code, 2 runs (2 to 3 atoms): 5 to 9 s each on 16 vCPUs (AMD EPYC).", "r²SCAN+rVV10 relaxation of a slab in our DFT code, 3 runs (22 to 55 atoms): 29 to 197 s each on 16 vCPUs (AMD EPYC).", "r²SCAN+rVV10 single point of a slab in our DFT code, 3 runs (22 to 55 atoms): 16 to 126 s each on 16 vCPUs (AMD EPYC)."]}